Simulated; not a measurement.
{"series": "Ordered monolayers: R = phenyl; bare WC(0001), ending in W; 4.55 molecules per nm²", "what_changes": "the head", "about": "These values are gathered from the members' own records, and the series may have further members that aren't given here. A pair of members is compared in the methods that have both. The methods disagree on it if two put it in opposite orders, each by more than any stated margin, and it's otherwise too close to tell if one is within that margin. Signs are counted likewise. A percentage is null where the mean size is within the margin. Agreement between methods doesn't show that they're right.", "quantities": [{"quantity": "the energy of the equation, per molecule, in eV", "methods_and_checks": ["Plane-wave PAW DFT in VASP 6.6.1, at 0 K with no vibrations. rev-vdW-DF2 relaxed the structures, and r²SCAN+rVV10, optB88-vdW and BEEF-vdW are single points on those. These calculations missed our marks against measured monolayers, as their changes of work function are off by 69 to 87%, mostly too negative, and their energies are unchecked. A second, harder search of 55 random layers found a packing over 0.1 eV lower for 3 of them, by up to 0.3 eV (16%). It moved their changes of work function, which depend strongly on the packing, by about 0.14 eV (12%) on average, and by up to 1.6 eV."], "members": [{"member": "R–COOH → RCOO* + ½ H₂", "note": "This layer is overcrowded: in rev-vdW-DF2 that of 3.90 per nm², at -2.80 eV a molecule, is lower even per area.", "rev-vdW-DF2": -2.39, "r²SCAN+rVV10": -2.41, "optB88-vdW": -2.63, "BEEF-vdW": -1.98}, {"member": "R–NH₂ → RNH₂*", "note": "Not every molecule has a bond to the face, going by distances. A ring has leant over, and binds the metal through its own carbons, so its values are unlike an upright layer's, which in BEEF-vdW is often the lower.", "rev-vdW-DF2": -1.83, "r²SCAN+rVV10": -1.94, "optB88-vdW": -1.78, "BEEF-vdW": -1.15}, {"member": "R–PO(OH)₂ → RPO₃H* + ½ H₂", "rev-vdW-DF2": -3.35, "r²SCAN+rVV10": -3.44, "optB88-vdW": -3.59, "BEEF-vdW": -2.69}, {"member": "R–SH → RS* + ½ H₂", "rev-vdW-DF2": -2.72, "r²SCAN+rVV10": -2.82, "optB88-vdW": -2.77, "BEEF-vdW": -2.3}], "agreement": {"margin": 0.1, "all methods": {"on_each_member's_sign": {"agree": 4, "disagree": 0}, "on_each_pair's_order": {"agree": 6, "disagree": 0}}, "r²SCAN+rVV10 against rev-vdW-DF2": {"on_each_member's_sign": {"agree": 4, "disagree": 0}, "on_each_pair's_order": {"agree": 6, "disagree": 0}, "mean_difference": -0.08, "mean_absolute_difference_as_percent_of_the_mean_size": 3.1, "mean_absolute_difference_in_changes_between_members_as_percent_of_their_mean_size": 5.7}, "optB88-vdW against rev-vdW-DF2": {"on_each_member's_sign": {"agree": 4, "disagree": 0}, "on_each_pair's_order": {"agree": 6, "disagree": 0}, "mean_difference": -0.12, "mean_absolute_difference_as_percent_of_the_mean_size": 5.6, "mean_absolute_difference_in_changes_between_members_as_percent_of_their_mean_size": 21.7}, "BEEF-vdW against rev-vdW-DF2": {"on_each_member's_sign": {"agree": 4, "disagree": 0}, "on_each_pair's_order": {"agree": 6, "disagree": 0}, "mean_difference": 0.543, "mean_absolute_difference_as_percent_of_the_mean_size": 21.1, "mean_absolute_difference_in_changes_between_members_as_percent_of_their_mean_size": 21.5}}}, {"quantity": "the change of work function, in eV", "methods_and_checks": ["Plane-wave PAW DFT in VASP 6.6.1, at 0 K with no vibrations. rev-vdW-DF2 relaxed the structures, and r²SCAN+rVV10, optB88-vdW and BEEF-vdW are single points on those. These calculations missed our marks against measured monolayers, as their changes of work function are off by 69 to 87%, mostly too negative, and their energies are unchecked. A second, harder search of 55 random layers found a packing over 0.1 eV lower for 3 of them, by up to 0.3 eV (16%). It moved their changes of work function, which depend strongly on the packing, by about 0.14 eV (12%) on average, and by up to 1.6 eV."], "members": [{"member": "R–COOH → RCOO* + ½ H₂", "note": "This layer is overcrowded: in rev-vdW-DF2 that of 3.90 per nm², at -2.80 eV a molecule, is lower even per area.", "rev-vdW-DF2": -1.86, "r²SCAN+rVV10": -2.07, "optB88-vdW": -1.82, "BEEF-vdW": -1.78}, {"member": "R–NH₂ → RNH₂*", "note": "Not every molecule has a bond to the face, going by distances. A ring has leant over, and binds the metal through its own carbons, so its values are unlike an upright layer's, which in BEEF-vdW is often the lower.", "rev-vdW-DF2": -2.38, "r²SCAN+rVV10": -2.67, "optB88-vdW": -2.34, "BEEF-vdW": -2.31}, {"member": "R–PO(OH)₂ → RPO₃H* + ½ H₂", "rev-vdW-DF2": -2.93, "r²SCAN+rVV10": -3.11, "optB88-vdW": -2.9, "BEEF-vdW": -2.83}, {"member": "R–SH → RS* + ½ H₂", "rev-vdW-DF2": -2.18, "r²SCAN+rVV10": -2.44, "optB88-vdW": -2.13, "BEEF-vdW": -2.09}], "agreement": {"margin": 0.3, "all methods": {"on_each_member's_sign": {"agree": 4, "disagree": 0}, "on_each_pair's_order": {"agree": 5, "disagree": 0, "too_close_to_tell": 1}}, "r²SCAN+rVV10 against rev-vdW-DF2": {"on_each_member's_sign": {"agree": 4, "disagree": 0}, "on_each_pair's_order": {"agree": 5, "disagree": 0, "too_close_to_tell": 1}, "mean_difference": -0.235, "mean_absolute_difference_as_percent_of_the_mean_size": 10.1, "mean_absolute_difference_in_changes_between_members_as_percent_of_their_mean_size": 11.1}, "optB88-vdW against rev-vdW-DF2": {"on_each_member's_sign": {"agree": 4, "disagree": 0}, "on_each_pair's_order": {"agree": 5, "disagree": 0, "too_close_to_tell": 1}, "mean_difference": 0.04, "mean_absolute_difference_as_percent_of_the_mean_size": 1.7, "mean_absolute_difference_in_changes_between_members_as_percent_of_their_mean_size": 1.8}, "BEEF-vdW against rev-vdW-DF2": {"on_each_member's_sign": {"agree": 4, "disagree": 0}, "on_each_pair's_order": {"agree": 5, "disagree": 0, "too_close_to_tell": 1}, "mean_difference": 0.085, "mean_absolute_difference_as_percent_of_the_mean_size": 3.6, "mean_absolute_difference_in_changes_between_members_as_percent_of_their_mean_size": 2.9}}}]}